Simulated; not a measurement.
{"formula": "Hf2Ir5Ga", "space_group": "Pbam", "property": "plasma frequency and Fermi velocity", "method": {"name": "r²SCAN", "program": "The DFT code and BoltzTraP2 26.3.1", "known_error": "In our tests on 28 metals, its plasma frequencies missed the measured ones by 13% in the median and were mostly too high, most of all in the magnets Fe and FeSn, at 1.7 and 2.6 times the measured."}, "notes": ["BoltzTraP2 interpolated the bands from 972 irreducible k-points. The sums over the Fermi surface are at 300 K, without spin–orbit coupling. The plasma frequency is Drude's, unscreened. All electrons are taken to have one mean free path λ, which isn't calculated. Correlations that make electrons heavier are left out."], "structure": {"cell": {"a": 5.537, "b": 11.006, "c": 4.043}, "sites": [["Hf", "4g", 0.2001, 0.1361, 0], ["Ir", "2b", 0, 0, 0.5], ["Ir", "4g", 0.2021, 0.3864, 0], ["Ir", "4h", 0.0474, 0.7524, 0.5], ["Ga", "2d", 0, 0.5, 0.5]], "relaxed_in": "r²SCAN", "starting_structure": "a guess, made by putting other elements into another crystal's structure, and relaxing or resizing it with learned potentials"}, "values": {"plasma_frequency_eV": 2.41, "rms_fermi_velocity_1e5_m_per_s": 2.56, "resistivity_times_mean_free_path_1e-16_ohm_m2": 26.8, "lowest_plasma_frequency_eV": 2.18, "highest_plasma_frequency_eV": 2.57, "resistivity_times_mean_free_path_along_best_axis_1e-16_ohm_m2": 22.1, "resistivity_times_mean_free_path_along_worst_axis_1e-16_ohm_m2": 31.2}, "ground_state": {"method": "r²SCAN", "program": "dft", "energy_above_hull_meV_per_atom": 0, "magnetic_order": "none"}, "notes_on_the_results": {"notes": ["The plasma frequency is 2.57 eV along a, 2.46 along c and 2.18 along b, with a root mean square of 2.41. On their own k-mesh, these sums have 0.52 states per eV and atom at the Fermi level.", "The resistivity times λ is 22.1 × 10⁻¹⁶ Ω m² along a, 28.8 along c and 31.2 along b, with a harmonic mean of 26.8."]}, "run_times": {"this_property": ["r²SCAN single point with band energies, 8 runs (16 atoms, 180 k-points): from 10 s (bands at 64 k-points) to 95 s (bands at 392 k-points) on 16 vCPUs, summing to 7.5 min.", "BoltzTraP2, band interpolation and Boltzmann transport, 4 runs (16 atoms): from 4 s (7 bands, 64 irreducible k-points) to 11 s (8 bands, 972 irreducible k-points) on 4 vCPUs (AMD EPYC), summing to 25 s.", "Together these used 2.0 vCPU-hours."]}}